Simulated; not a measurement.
{"series": "The ideal strength of spinel crystals in tension along [1 0 0]", "what_changes": "the crystal", "about": "These values are gathered from the members' own records, and the series may have further members that aren't given here. A pair of members is compared in the methods that have both. The methods disagree on it if two put it in opposite orders, each by more than any stated margin, and it's otherwise too close to tell if one is within that margin. Signs are counted likewise. A percentage is null where the mean size is within the margin. Agreement between methods doesn't show that they're right.", "quantities": [{"quantity": "the peak stress, in GPa", "methods_and_checks": ["The ideal strength is the first peak of the true stress against the engineering strain, along a path that keeps the cell's periodicity and the symmetry that the load leaves. It is an upper bound for a crystal with no defects, and real ones usually fail far below it. Each functional followed its own path in VASP 6.6.1 (a patched build), but any value of HSE06's is an estimate from a single point. On the cases calculated so far, the main method missed its check against published measurements, most of them taken from abstracts or at second hand: the limit in tension should be at least the strength of the best whiskers, nanowires and sheets, and was 2.4 times that at the median of 31 axes. But it was over 10% below in 5, mostly fcc metals along [1 1 0], whose measurements are themselves doubtful. Over all, the order was right in 84% of the pairs whose measurements differ by over 30%."], "members": [{"member": "spinel MgAl2O4", "note": "In r²SCAN the path becomes unstable at about 15.1% strain and 23.5 GPa, which is 90% of its highest stress, by a soft phonon at q = (1, 0, 0). Beyond that the crystal would leave this path. It may fail there, or turn into a less symmetric form that carries more, which wasn't followed.", "r2SCAN": 26.1, "PBEsol": 24.9, "RPBE": 19.4, "HSE06": 25.1}, {"member": "spinel ZnGa2O4", "note": "In r²SCAN the path becomes unstable at about 14.3% strain and 18.8 GPa, which is 87% of its highest stress, by a soft phonon at Γ. Beyond that the crystal would leave this path. It may fail there, or turn into a less symmetric form that carries more, which wasn't followed.", "r2SCAN": 21.6, "PBEsol": 20.8, "RPBE": 14.6, "HSE06": 20.5}], "agreement": {"margin": 0.2, "all methods": {"on_each_member's_sign": {"agree": 2, "disagree": 0}, "on_each_pair's_order": {"agree": 1, "disagree": 0}}, "PBEsol against r2SCAN": {"on_each_member's_sign": {"agree": 2, "disagree": 0}, "on_each_pair's_order": {"agree": 1, "disagree": 0}, "mean_difference": -1.0, "mean_absolute_difference_as_percent_of_the_mean_size": 4.2, "mean_absolute_difference_in_changes_between_members_as_percent_of_their_mean_size": 8.9}, "RPBE against r2SCAN": {"on_each_member's_sign": {"agree": 2, "disagree": 0}, "on_each_pair's_order": {"agree": 1, "disagree": 0}, "mean_difference": -6.85, "mean_absolute_difference_as_percent_of_the_mean_size": 28.7, "mean_absolute_difference_in_changes_between_members_as_percent_of_their_mean_size": 6.7}, "HSE06 against r2SCAN": {"on_each_member's_sign": {"agree": 2, "disagree": 0}, "on_each_pair's_order": {"agree": 1, "disagree": 0}, "mean_difference": -1.05, "mean_absolute_difference_as_percent_of_the_mean_size": 4.4, "mean_absolute_difference_in_changes_between_members_as_percent_of_their_mean_size": 2.2}}}, {"quantity": "the strain at the peak, in per cent", "methods_and_checks": ["The ideal strength is the first peak of the true stress against the engineering strain, along a path that keeps the cell's periodicity and the symmetry that the load leaves. It is an upper bound for a crystal with no defects, and real ones usually fail far below it. Each functional followed its own path in VASP 6.6.1 (a patched build), but any value of HSE06's is an estimate from a single point. On the cases calculated so far, the main method missed its check against published measurements, most of them taken from abstracts or at second hand: the limit in tension should be at least the strength of the best whiskers, nanowires and sheets, and was 2.4 times that at the median of 31 axes. But it was over 10% below in 5, mostly fcc metals along [1 1 0], whose measurements are themselves doubtful. Over all, the order was right in 84% of the pairs whose measurements differ by over 30%."], "members": [{"member": "spinel MgAl2O4", "note": "In r²SCAN the path becomes unstable at about 15.1% strain and 23.5 GPa, which is 90% of its highest stress, by a soft phonon at q = (1, 0, 0). Beyond that the crystal would leave this path. It may fail there, or turn into a less symmetric form that carries more, which wasn't followed.", "r2SCAN": 22.5, "PBEsol": 22.5, "RPBE": 20.0}, {"member": "spinel ZnGa2O4", "note": "In r²SCAN the path becomes unstable at about 14.3% strain and 18.8 GPa, which is 87% of its highest stress, by a soft phonon at Γ. Beyond that the crystal would leave this path. It may fail there, or turn into a less symmetric form that carries more, which wasn't followed.", "r2SCAN": 22.5, "PBEsol": 22.5, "RPBE": 20.0}], "agreement": {"margin": 2.0, "all methods": {"on_each_member's_sign": {"agree": 2, "disagree": 0}, "on_each_pair's_order": {"agree": 0, "disagree": 0, "too_close_to_tell": 1}}, "PBEsol against r2SCAN": {"on_each_member's_sign": {"agree": 2, "disagree": 0}, "on_each_pair's_order": {"agree": 0, "disagree": 0, "too_close_to_tell": 1}, "mean_difference": 0.0, "mean_absolute_difference_as_percent_of_the_mean_size": 0.0, "mean_absolute_difference_in_changes_between_members_as_percent_of_their_mean_size": null}, "RPBE against r2SCAN": {"on_each_member's_sign": {"agree": 2, "disagree": 0}, "on_each_pair's_order": {"agree": 0, "disagree": 0, "too_close_to_tell": 1}, "mean_difference": -2.5, "mean_absolute_difference_as_percent_of_the_mean_size": 11.1, "mean_absolute_difference_in_changes_between_members_as_percent_of_their_mean_size": null}}}]}